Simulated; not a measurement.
{"material": "F-43m ZnSe(110) on I4/mmm Bi₂O₂Te(103)", "family": "junctions of semiconductors and insulators", "design": {"substrate": "Bi2O2Te", "film": "ZnSe", "fit": 1}, "method": "One abrupt interface between two stoichiometric slabs in vacuum, at 0 K, with the film strained to the substrate. Indices are on the axes of each space group's standard setting. Each crystal was relaxed beforehand in r²SCAN+rVV10 in VASP. The learned potential PET-MAD ranked its faces and endings, and with D3 chose the arrangement, and but for magnetic metals and some other magnets set the film's thinning and inner displacements and each slab's far face, which DFT holds as they are. r²SCAN+rVV10 in our DFT code (PAW, 480 eV, dipole correction) relaxed up to 6 Å on each side of the interface, and the same atoms of each slab alone, for up to three pairs of endings. The values are those of the pair with the highest work of separation less the cost of its two cuts, which is the potential's less what the bare slabs gain in DFT. Band edges are those of the unstrained bulk crystals in HSE06, plus any spin–orbit shift, lined up by the atoms' potentials in each slab's middle, and followed to the interface along any field there. The spin–orbit shifts of Bi₂O₂Te are HSE06's own, on that build. They're how far the whole zone's edges move, against the mean potential, when the coupling is turned on. The spin–orbit shifts of ZnSe are from r²SCAN in VASP.", "check_against_measurements": {"summary": "The valence offsets were compared with published measurements on 103 pairs, whatever face was measured, and the conduction offsets on 40, many of them derived from measured gaps. They were 0.91 and 0.93 eV off (root mean square). Half of the valence offsets were within 0.38 eV, but 19 missed by over 1 eV, and the worst by 3.9 eV. Sorted afterwards, those with a face that is said to be made neutral by a partly filled plane, or with a warning of a field, did no better than predicting no change, and those with a gap of over 6 eV were about 1.2 eV off. The work and the dipole are unchecked. About a fifth of the library was added after this comparison: most of its magnets, ordered alloys and semimetals, every crystal of over 24 atoms, and those with Pr, Nd or a noble gas.", "properties": {"valence offset": {"bar": "missed, with a mean error in a change of 0.92 eV, against a bar of 0.35 and 1.76 for predicting no change", "least_change_taken_as_resolved": "0.95 eV"}, "conduction offset": {"bar": "missed, with a mean error in a change of 0.70 eV, against a bar of 0.35 and 1.42 for predicting no change", "least_change_taken_as_resolved": "0.95 eV"}}}, "known_limit": "Our DFT code often warns that a k-mesh, which is shifted off Γ, lacks the crystal's symmetry. For 107 bulk crystals with that warning, the HSE06 gaps were within 0.1 eV of VASP's. Its effect on the slabs is untested.", "warnings": ["Nothing tests how far the two crystals would react in time, or whether this interface could be grown. Other faces, endings or oxygen contents can give very different values."], "caution": "Some of these results are doubtful; see the notes after them.", "substrate": {"formula": "Bi2O2Te", "space_group": "I4/mmm", "lattice_lengths_A": [3.98, 3.98, 12.696], "face": "(103)", "cells_in_the_ending": 1, "outer_planes_before_relaxing": "O, Bi₂Te at 0.7 Å, O at 1.4 Å, O at 2.9 Å", "on_the_relaxed_bare_face": "each element's outermost atom lies at a depth of 0.0 Å for O, 0.6 Å for Bi and 0.7 Å for Te", "hse06_gap_eV": 0.1, "r2scan_rvv10_gap_without_spin_orbit_coupling_eV": 0.18, "spin_orbit_coupling_included": true, "bare_ionisation_energy_eV": 4.73, "bare_electron_affinity_eV": 4.63}, "film": {"formula": "ZnSe", "space_group": "F-43m", "lattice_lengths_A": [5.645, 5.645, 5.645], "face": "(110)", "cells_in_the_ending": 1, "outer_planes_before_relaxing": "ZnSe, ZnSe at 2.0 Å", "on_the_relaxed_bare_face": "each element's outermost atom lies at a depth of 0.0 Å for Se and 0.6 Å for Zn", "note": "The lattice lengths are the unstrained crystal's, and the bare levels the strained film's.", "hse06_gap_eV": 2.34, "r2scan_rvv10_gap_without_spin_orbit_coupling_eV": 1.87, "spin_orbit_coupling_included": true, "bare_ionisation_energy_eV": 6.18, "bare_electron_affinity_eV": 3.84}, "fit": "3 cells of ZnSe(110) on 2 of Bi₂O₂Te(103), with [1-10] along [010], in 69.4 Å² and 140 atoms; the film is strained by +2.9% and −0.3% in the plane and −1.1% along its normal", "values": {"valence_offset_eV": -0.78, "conduction_offset_eV": 1.46, "work_of_separation_J_per_m2": 0.53, "shortest_distance_across_A": 1.97, "interface_dipole_eV": 0.66, "alignment": "straddling (type I), with the lower conduction edge in Bi₂O₂Te and the higher valence edge in Bi₂O₂Te"}, "standard_errors": {}, "definitions": {"valence_offset_eV": "The film's valence edge less the substrate's.", "conduction_offset_eV": "The film's conduction edge less the substrate's.", "work_of_separation_J_per_m2": "The energy to part the interface into two relaxed slabs, with the film still strained.", "shortest_distance_across_A": "The shortest distance between an atom of the substrate and one of the film.", "interface_dipole_eV": "How far joining raises the film's levels against the substrate's, from where a common vacuum level puts them."}, "search": ["the learned potential PET-MAD, with D3's dispersion, relaxed 32 placings, and has a work of separation of 0.52 J/m² for this one", "Bi₂O₂Te ends, before relaxing and in one cell of its face, in O, Bi₂Te at 0.7 Å, O at 1.4 Å, O at 2.9 Å", "ZnSe ends, before relaxing and in one cell of its face, in ZnSe, ZnSe at 2.0 Å"], "other_endings": [], "bonding": "shortest distance across 1.97 Å (Zn–O, the film's atom first); contacts within 1.17 times their covalent radii and 0.7 Å of both atoms' shortest: Zn–O 1.4 per nm² at 1.97 Å, Zn–Te 1.4 per nm² at 2.71 Å, Se–Bi 2.9 per nm² at 2.95–3.11 Å", "structure": {"cell_A": [[3.98, 0.0, 0.0], [0.0, 17.428, 0.0], [0.0, 0.0, 56.0]], "symbols": "O Bi Te Bi O O Bi Te Bi O O Bi Te Bi O O Bi Te Bi O O Bi Te Bi O O Bi Te Bi O O Bi Te Bi O O Bi Te Bi O O Bi Te Bi O O Bi Te Bi O O Bi Te Bi O O Bi Te Bi O O Bi Te Bi O O Bi Te Bi O O Bi Te Bi O O Bi Te Bi O Zn Se Zn Se Zn Se Zn Se Zn Se Zn Se Zn Se Zn Se Zn Se Zn Se Zn Se Zn Se Zn Se Zn Se Zn Se Zn Se Zn Se Zn Se Zn Se Zn Se Zn Se Zn Se Zn Se Zn Se Zn Se Zn Se Zn Se Zn Se Zn Se Zn Se", "substrate_atoms": 80, "positions_from_the_learned_potential_A": [[1.98, 6.61, 7.27], [1.98, 4.42, 7.79], [3.97, 1.73, 7.89], [3.95, 7.45, 8.05], [3.97, 5.28, 8.58], [1.99, 4.04, 9.99], [1.99, 1.73, 10.43], [2.0, 7.67, 10.68], [3.98, 4.84, 10.93], [0.0, 2.67, 11.44], [1.99, 1.24, 12.86], [3.98, 7.7, 13.46], [1.99, 4.92, 13.58], [0.0, 2.14, 13.7], [1.99, 8.59, 14.31], [0.0, 7.23, 15.76], [3.98, 4.97, 16.36], [1.99, 2.19, 16.48], [1.99, 8.12, 16.6], [1.99, 5.87, 17.21], [0.0, 4.5, 18.66], [3.98, 2.24, 19.26], [0.0, 8.18, 19.38], [1.99, 5.4, 19.5], [1.99, 3.14, 20.11], [0.0, 1.78, 21.55], [1.99, 8.23, 22.16], [0.0, 5.45, 22.28], [1.99, 2.67, 22.4], [1.99, 0.41, 23.0], [1.97, 7.67, 24.39], [2.04, 5.5, 24.95], [0.02, 2.64, 25.19], [0.08, 8.62, 25.38], [0.05, 6.33, 25.84], [2.09, 5.11, 27.31], [2.19, 2.97, 28.07], [0.13, 17.26, 28.33], [0.1, 6.0, 28.05], [0.17, 3.87, 28.62], [3.97, 15.32, 7.27], [3.97, 13.13, 7.79], [1.98, 10.44, 7.89], [1.96, 16.16, 8.05], [1.98, 14.0, 8.58], [3.98, 12.75, 9.99], [0.0, 10.45, 10.43], [0.01, 16.38, 10.68], [1.99, 13.55, 10.93], [1.99, 11.38, 11.44], [0.0, 9.96, 12.86], [1.99, 16.41, 13.46], [0.0, 13.63, 13.58], [1.99, 10.85, 13.7], [0.0, 17.31, 14.31], [1.99, 15.94, 15.76], [1.99, 13.69, 16.36], [0.0, 10.91, 16.48], [0.0, 16.84, 16.6], [0.0, 14.58, 17.21], [1.99, 13.22, 18.66], [1.99, 10.96, 19.26], [1.99, 16.89, 19.38], [0.0, 14.11, 19.5], [0.0, 11.85, 20.11], [1.99, 10.49, 21.55], [3.98, 16.95, 22.16], [1.99, 14.17, 22.28], [0.0, 11.39, 22.4], [0.0, 9.13, 23.0], [0.01, 16.53, 24.47], [0.01, 14.29, 25.11], [1.82, 11.52, 25.25], [1.96, 0.03, 25.29], [1.99, 15.18, 25.96], [3.94, 13.75, 27.35], [0.1, 11.56, 27.84], [1.92, 8.69, 27.82], [2.07, 14.77, 28.25], [1.82, 12.27, 28.93], [3.12, 10.02, 48.1], [1.13, 11.16, 48.73], [1.14, 6.69, 46.7], [3.12, 8.14, 46.61], [3.13, 9.61, 44.63], [1.14, 11.06, 44.67], [1.13, 6.7, 42.68], [3.12, 8.14, 42.68], [3.12, 9.6, 40.71], [1.13, 11.05, 40.71], [1.13, 6.7, 38.73], [3.12, 8.14, 38.73], [3.12, 9.6, 36.76], [1.13, 11.05, 36.76], [1.11, 6.7, 34.83], [3.11, 8.15, 34.79], [3.27, 9.68, 32.85], [1.29, 11.1, 32.77], [1.34, 7.1, 31.54], [3.33, 8.21, 30.9], [3.12, 15.83, 48.1], [1.13, 16.97, 48.73], [1.14, 12.5, 46.7], [3.12, 13.95, 46.61], [3.13, 15.42, 44.63], [1.14, 16.87, 44.67], [1.13, 12.51, 42.68], [3.12, 13.95, 42.68], [3.12, 15.41, 40.71], [1.13, 16.85, 40.71], [1.13, 12.51, 38.73], [3.12, 13.95, 38.73], [3.12, 15.41, 36.76], [1.13, 16.85, 36.76], [1.16, 12.51, 34.78], [3.13, 13.95, 34.81], [3.11, 15.41, 32.85], [1.08, 16.85, 32.8], [1.56, 12.62, 30.87], [3.51, 14.05, 30.89], [3.12, 4.21, 48.1], [1.13, 5.35, 48.73], [1.14, 0.88, 46.7], [3.12, 2.33, 46.61], [3.13, 3.8, 44.63], [1.14, 5.25, 44.67], [1.13, 0.89, 42.68], [3.12, 2.33, 42.68], [3.12, 3.79, 40.71], [1.13, 5.24, 40.71], [1.13, 0.89, 38.73], [3.12, 2.33, 38.73], [3.12, 3.79, 36.76], [1.13, 5.24, 36.76], [1.13, 0.87, 34.76], [3.12, 2.32, 34.79], [2.96, 3.72, 32.79], [1.02, 5.17, 32.87], [0.58, 0.81, 30.81], [2.57, 2.25, 30.88]], "relaxed_positions_A": [[1.98, 6.61, 7.27], [1.98, 4.42, 7.79], [3.97, 1.73, 7.89], [3.95, 7.45, 8.05], [3.97, 5.28, 8.58], [1.99, 4.04, 9.99], [1.99, 1.73, 10.43], [2.0, 7.67, 10.68], [3.98, 4.84, 10.93], [0.0, 2.67, 11.44], [1.99, 1.24, 12.86], [3.98, 7.7, 13.46], [1.99, 4.92, 13.58], [0.0, 2.14, 13.7], [1.99, 8.59, 14.31], [0.0, 7.23, 15.76], [3.98, 4.97, 16.36], [1.99, 2.19, 16.48], [1.99, 8.12, 16.6], [1.99, 5.87, 17.21], [0.0, 4.5, 18.66], [3.98, 2.24, 19.26], [0.0, 8.18, 19.38], [1.99, 5.4, 19.5], [1.99, 3.14, 20.11], [0.0, 1.78, 21.55], [1.99, 8.23, 22.16], [0.0, 5.45, 22.28], [1.99, 2.67, 22.4], [1.99, 0.41, 23.0], [1.98, 7.67, 24.39], [2.04, 5.52, 24.97], [0.02, 2.65, 25.19], [0.07, 8.63, 25.38], [0.05, 6.33, 25.87], [2.09, 5.11, 27.33], [2.18, 2.97, 28.05], [0.1, 17.26, 28.34], [0.09, 6.01, 28.08], [0.16, 3.85, 28.61], [3.97, 15.32, 7.27], [3.97, 13.13, 7.79], [1.98, 10.44, 7.89], [1.96, 16.16, 8.05], [1.98, 14.0, 8.58], [3.98, 12.75, 9.99], [0.0, 10.45, 10.43], [0.01, 16.38, 10.68], [1.99, 13.55, 10.93], [1.99, 11.38, 11.44], [0.0, 9.96, 12.86], [1.99, 16.41, 13.46], [0.0, 13.63, 13.58], [1.99, 10.85, 13.7], [0.0, 17.31, 14.31], [1.99, 15.94, 15.76], [1.99, 13.69, 16.36], [0.0, 10.91, 16.48], [0.0, 16.84, 16.6], [0.0, 14.58, 17.21], [1.99, 13.22, 18.66], [1.99, 10.96, 19.26], [1.99, 16.89, 19.38], [0.0, 14.11, 19.5], [0.0, 11.85, 20.11], [1.99, 10.49, 21.55], [3.98, 16.95, 22.16], [1.99, 14.17, 22.28], [0.0, 11.39, 22.4], [0.0, 9.13, 23.0], [0.01, 16.53, 24.47], [0.01, 14.29, 25.12], [1.82, 11.53, 25.28], [1.96, 0.03, 25.27], [1.99, 15.18, 25.97], [3.94, 13.75, 27.37], [0.05, 11.58, 27.88], [1.95, 8.65, 27.81], [2.06, 14.8, 28.25], [1.81, 12.22, 28.96], [3.12, 10.01, 48.11], [1.13, 11.16, 48.74], [1.13, 6.69, 46.71], [3.12, 8.14, 46.62], [3.12, 9.61, 44.64], [1.13, 11.06, 44.68], [1.13, 6.7, 42.7], [3.12, 8.14, 42.7], [3.12, 9.6, 40.72], [1.13, 11.04, 40.72], [1.13, 6.7, 38.75], [3.12, 8.14, 38.75], [3.12, 9.6, 36.77], [1.13, 11.04, 36.77], [1.1, 6.7, 34.84], [3.11, 8.15, 34.81], [3.28, 9.67, 32.86], [1.29, 11.09, 32.78], [1.36, 7.11, 31.57], [3.35, 8.21, 30.92], [3.12, 15.82, 48.11], [1.13, 16.97, 48.74], [1.13, 12.5, 46.71], [3.12, 13.95, 46.62], [3.12, 15.42, 44.64], [1.13, 16.87, 44.68], [1.13, 12.5, 42.7], [3.12, 13.95, 42.7], [3.12, 15.41, 40.72], [1.13, 16.85, 40.72], [1.13, 12.5, 38.75], [3.12, 13.95, 38.75], [3.12, 15.41, 36.77], [1.13, 16.85, 36.77], [1.15, 12.51, 34.79], [3.13, 13.95, 34.82], [3.11, 15.41, 32.85], [1.09, 16.85, 32.81], [1.57, 12.62, 30.88], [3.53, 14.05, 30.9], [3.12, 4.2, 48.11], [1.13, 5.35, 48.74], [1.13, 0.88, 46.71], [3.12, 2.33, 46.62], [3.12, 3.8, 44.64], [1.13, 5.25, 44.68], [1.13, 0.89, 42.7], [3.12, 2.33, 42.7], [3.12, 3.79, 40.72], [1.13, 5.23, 40.72], [1.13, 0.89, 38.75], [3.12, 2.33, 38.75], [3.12, 3.79, 36.77], [1.13, 5.23, 36.77], [1.14, 0.87, 34.77], [3.13, 2.32, 34.81], [2.96, 3.72, 32.8], [1.02, 5.17, 32.88], [0.57, 0.82, 30.83], [2.56, 2.26, 30.89]], "largest_force_eV_per_A": 0.029}, "notes_on_the_results": {"warnings": ["Spin–orbit coupling may close or invert Bi₂O₂Te's gap, so its edges may be out by a few tenths of an eV.", "The comparison with measurements had no search of the whole zone, and took every spin–orbit shift from r²SCAN, so it doesn't test how the edges of Bi₂O₂Te are found here."]}, "run_times": ["structure search with the learned potential PET-MAD and D3 (140 atoms): 169 s on 16 vCPUs (Intel Xeon).", "r²SCAN+rVV10 potentials and edges of a bulk crystal in our DFT code, 2 runs (2 to 5 atoms): 5 s each on 16 vCPUs (Intel Xeon).", "HSE06 band edges of a bulk crystal in our DFT code, 2 runs (2 to 5 atoms): 6 s each on 16 vCPUs (AMD EPYC).", "r²SCAN+rVV10 relaxation of a slab in our DFT code, 3 runs (60 to 140 atoms): 91 to 734 s each on 16 vCPUs (Intel Xeon).", "r²SCAN+rVV10 single point of a slab in our DFT code, 3 runs (60 to 140 atoms): 84 to 334 s each on 16 vCPUs (AMD EPYC, Intel Xeon).", "HSE06 band edges of Bi₂O₂Te, at listed points and over the zone, in our DFT code (5 atoms): 12 s on 16 vCPUs (AMD EPYC).", "HSE06 band edges of Bi₂O₂Te over the zone, without and with spin–orbit coupling, each started from r²SCAN, in our DFT code (5 atoms): 234 s on 16 vCPUs (Intel Xeon).", "HSE06 band edges of ZnSe, at listed points and over the zone, in our DFT code (2 atoms): 10 s on 16 vCPUs (Intel Xeon)."]}